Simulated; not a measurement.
{"formula": "TaTcSi", "space_group": "P-62m", "property": "plasma frequency and Fermi velocity", "method": {"name": "r²SCAN", "program": "The DFT code and BoltzTraP2 26.3.1", "known_error": "In our tests on 28 metals, its plasma frequencies missed the measured ones by 13% in the median and were mostly too high, most of all in the magnets Fe and FeSn, at 1.7 and 2.6 times the measured."}, "notes": ["BoltzTraP2 interpolated the bands from 840 irreducible k-points. The sums over the Fermi surface are at 300 K, without spin–orbit coupling. The plasma frequency is Drude's, unscreened. All electrons are taken to have one mean free path λ, which isn't calculated. Correlations that make electrons heavier are left out."], "caution": "The crystal's structure or ground state is in some doubt; see the notes after the results.", "values": {"plasma_frequency_eV": 2.8, "rms_fermi_velocity_1e5_m_per_s": 2.45, "resistivity_times_mean_free_path_1e-16_ohm_m2": 17.5, "lowest_plasma_frequency_eV": 2.34, "highest_plasma_frequency_eV": 3.55, "resistivity_times_mean_free_path_along_best_axis_1e-16_ohm_m2": 14.0, "resistivity_times_mean_free_path_along_worst_axis_1e-16_ohm_m2": 20.0}, "structure": {"cell": {"a": 6.839, "c": 3.248}, "sites": [["Ta", "3f", 0.4002, 0, 0], ["Tc", "3g", 0.7394, 0, 0.5], ["Si", "1a", 0, 0, 0], ["Si", "2d", "1/3", "2/3", 0.5]], "relaxed_in": "r²SCAN", "starting_structure": "a guess, made by putting other elements into another crystal's structure, and relaxing or resizing it with learned potentials"}, "ground_state": {"method": "r²SCAN", "program": "dft", "energy_above_hull_meV_per_atom": 0, "magnetic_order": "none"}, "notes_on_the_results": {"notes": ["The plasma frequency is 2.34 eV in the ab plane and 3.55 along c, with a root mean square of 2.80. On their own k-mesh, these sums have 0.73 states per eV and atom at the Fermi level.", "The resistivity times λ is 20.0 × 10⁻¹⁶ Ω m² in the ab plane and 14.0 along c, with a harmonic mean of 17.5.", "The remaining notes are on the crystal's structure and ground state.", "Learned potentials relaxed some other structures of this formula and put them higher, and DFT didn't calculate them, so one may still be lower."]}, "run_times": {"this_property": ["r²SCAN single point with band energies, 2 runs (9 atoms, 432 k-points): 25 s (bands at 64 k-points) and 31 s (bands at 154 k-points) on 4 vCPUs (Intel Xeon).", "r²SCAN single point with band energies, 5 runs (9 atoms, 432 k-points): from 15 s (bands at 360 k-points) to 29 s (bands at 840 k-points) on 16 vCPUs (Intel Xeon), summing to 2.0 min.", "BoltzTraP2, band interpolation and Boltzmann transport, 4 runs (9 atoms): from 3 s (5 bands, 64 irreducible k-points) to 7 s (6 bands, 840 irreducible k-points) on 4 vCPUs (AMD EPYC), summing to 19 s.", "Together these used 38 vCPU-minutes."]}}